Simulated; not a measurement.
{"property": "local vibrational modes of a defect", "host": "litharge-type SnO", "formula": "SnO", "defect": "a vacancy of O paired with an interstitial H", "symbol": "v_O–H_i", "charge": "+1", "space_group_of_the_host": "P4/nmm", "series": ["Local modes of an interstitial H paired with another defect, in litharge-type SnO", "Local modes of v_O–H_i in litharge-type SnO, by charge", "Local modes of v_O–H_i(+1) across hosts"], "method": "Every value is calculated by DFT, and not measured, in the plane-wave PAW program VASP 6.6.1, and is in the meta-GGA r²SCAN unless it's under another method's name. The cell has 120 sites, on the lattice of r²SCAN in our DFT code, with one mean-value k-point, a cutoff of 500 eV and the PAW files H_GW, O_GW_new and Sn_d. Its charge has a uniform background, and its forces no correction for that. Each run began with a rough one in PBEsol, from neutral atoms, whose mismatch in charge can set off a BRMIX warning there. The form and spin that it starts from were the lowest at this charge in HSE06, in a search of many sites, shapes and spins in our DFT code, on an earlier build, in which this charge is stable for some Fermi levels. That leaves out states whose carrier spreads into the host's bands. Such a search misses a lower form in about 4% of cases. r²SCAN relaxed that start, and moved the light atom (H#1) by ±0.02 Å along three axes. The other force constants began as the perfect supercell's in r²SCAN, with guessed springs for new bonds. Those that a local mode needs were then calculated, by further moves along it, until at least 95% of it lay along calculated moves. That analysis is by our own code. To compare methods, r²SCAN, the screened hybrid HSE06 and the GGAs PBEsol and RPBE were each set to relax the defect in a cell of 72 sites with one k-point, and to move it there along the highest of those modes, up to three (only the highest of a degenerate set), allowing for a small change in their shape. All keep that one lattice. Each method's own would change its values. There is no dispersion term, spin–orbit coupling, temperature or zero-point expansion of the lattice.", "lab_check": "For modes of H, r²SCAN passed a check against 43 measured lines, mostly stretches, in Si, Ge, III–V and II–VI compounds and oxides. Taking the anharmonic fundamental where one is given, it was 3.3% off on average and 12% at worst, and its changes between defects in one host were 15% off, with the right sign in all 61 that were over 3%. Ten of those stretches have only a harmonic value, which was 5% too high on average. With the same anharmonic shifts, HSE06 was about 4% off (mostly too high), PBEsol 6% (mostly too low) and RPBE 3%. Over both H and heavier atoms, 45 isotope shifts were 4.6% off. Most of the measured lines were read in abstracts, reviews and tables, and no mode in a gap of the host's bands was among them.", "known_error": "Most defects' modes in such crystals differ by under 3% between this cell and a smaller one. But among those for which the smaller was given up, as here, they differed by up to 15%, and no cell larger than this one was tried. Harder PAW files at 950 eV changed 115 defects' modes by 0.5% on average and 7% at most. Moving every atom changed three defects' by at most 0.2%. A mode near a band's edge can count as local in one cell and not in another, and one can be missed if it's weakly localised, above all in a gap, or if it lies mostly on a displaced neighbour. Under 1,000 cm⁻¹ HSE06's values, which come from its forces, are now and then rough. ", "definitions": "A local mode here lies outside the perfect crystal's phonon bands (over 1% above their top, or in a gap and 2.5% clear of them), and has at least 30% of its kinetic energy on the light atoms and their neighbours. The defect's other atoms may have modes of their own, which are given apart, and only where they were calculated and lie over 2% above the bands. The point group is that of the atoms within about 3 Å of the defect, to 0.05 Å. Modes that it makes degenerate are given as one, at their mean, since the cell's shape and its k-points can split them, and can lower the point group too. Wavenumbers are harmonic unless they're called anharmonic, and are for each element's commonest isotope. Whether a mode shows in infrared absorption or Raman scattering isn't calculated. A light atom's force constants and own wavenumbers are with every other atom held, along its three principal axes, and aren't lines of a spectrum. Its quartiles are those of the wavenumbers among which its kinetic energy along that axis is shared once all atoms move. Inside the host's bands these are rough, since they rest mostly on the perfect crystal's force constants, and are no sharp lines. A small v is a vacancy.", "notes": ["The perfect host's force constants were calculated with the PAW file Sn_d_GW in place of Sn_d.", "In the search the H simply filled the vacancy's site, so this is substitutional H.", "A smaller cell, of 72 sites, was tried first and given up. A light atom's bond came out 6.7% off the search's.", "HSE06 has no value for a mode that may mix strongly with others in that method, or that it found unstable.", "PBEsol has no value for a mode that may mix strongly with others in that method, or that it found unstable.", "RPBE has no value for a mode that may mix strongly with others in that method, or that it found unstable."], "structure_in_r²SCAN": {"shape": "One H lies on a 4-fold site of O, with 4 Sn at 2.24 to 2.33 Å and 4 O at 2.61 to 2.65 Å.", "point_group": "Cs, but within 0.15 Å of D2d", "atoms_Å": {"H#1": "0.000 0.000 0.000", "Sn#2": "1.887 -0.014 -1.198", "Sn#3": "-0.046 1.937 1.160", "Sn#4": "-0.028 -2.003 1.165", "Sn#5": "-1.992 -0.031 -1.212", "O#6": "1.816 1.869 -0.021", "O#7": "1.802 -1.891 -0.044", "O#8": "-1.898 1.811 -0.022", "O#9": "-1.867 -1.880 -0.021"}, "largest_force_left_eV/Å": 0.007}, "electrons_in_r²SCAN": {"net_spin_μB": 0, "least_gap_within_one_spin_at_the_k_point_eV": 0.89, "energies_of_other_net_spins_above_it_unrelaxed_with_72_sites_and_one_k_point_eV": {"2 μB": 0.98}}, "top_of_the_host's_phonon_bands_in_r²SCAN": "535 cm⁻¹, from the force constants of a perfect cell of 120 sites. Those lack the long-range field of the longest longitudinal optical waves, which may lie higher, or in a gap. Without that field a gap among the optical bands can also close, and a mode in it then isn't listed.", "local_modes": [{"r²SCAN_wavenumber_cm⁻¹": 874, "degeneracy": 1, "lies": "64% above the host's phonon bands", "shares_of_its_kinetic_energy": {"H#1": 0.94, "O#7": 0.02, "O#8": 0.02}, "moves_for_a_longest_of_1": {"H#1": "-0.44 0.90 0.04"}, "changes_of_bonds_with_those_moves": {"H#1–Sn#2": 0.4, "H#1–Sn#3": -0.8, "H#1–Sn#4": 0.75, "H#1–Sn#5": -0.34, "H#1–O#6": -0.35, "H#1–O#7": 0.99, "H#1–O#8": -0.97, "H#1–O#9": 0.34}, "direction_of_H#1's_move": "87° from the c axis", "isotopes_in_r²SCAN": [{"change": "D in place of H at H#1", "wavenumber_cm⁻¹": 640, "shift_cm⁻¹": -233.9, "ratio_of_H's_to_D's": 1.365}], "by_method_with_72_sites_and_one_k_point_cm⁻¹": {"r²SCAN": 857, "HSE06": 870, "PBEsol": 833, "RPBE": 843}, "methods'_range_as_%_of_their_mean": 4.3}, {"r²SCAN_wavenumber_cm⁻¹": 855, "degeneracy": 1, "lies": "60% above the host's phonon bands", "shares_of_its_kinetic_energy": {"H#1": 0.93, "O#6": 0.03, "O#9": 0.02}, "moves_for_a_longest_of_1": {"H#1": "-0.90 -0.44 0.03"}, "changes_of_bonds_with_those_moves": {"H#1–Sn#2": 0.77, "H#1–Sn#3": 0.34, "H#1–Sn#4": -0.4, "H#1–Sn#5": -0.76, "H#1–O#6": 0.98, "H#1–O#7": 0.32, "H#1–O#8": -0.36, "H#1–O#9": -0.98}, "direction_of_H#1's_move": "88° from the c axis", "isotopes_in_r²SCAN": [{"change": "D in place of H at H#1", "wavenumber_cm⁻¹": 628, "shift_cm⁻¹": -226.8, "ratio_of_H's_to_D's": 1.361}], "note": "In a cell of 72 sites with one k-point it changed its shape, or by over 6%, so its value is less sure, and the methods aren't compared on it."}, {"r²SCAN_wavenumber_cm⁻¹": 549, "degeneracy": 1, "lies": "3% above the host's phonon bands, but so near them that the longest longitudinal optical waves, which the cell lacks, may reach it", "shares_of_its_kinetic_energy": {"H#1": 0.19, "O#9": 0.05, "O#8": 0.05, "O#7": 0.04, "O#6": 0.03}, "moves_for_a_longest_of_1": {"H#1": "0.05 -0.03 1.00", "O#6": "-0.05 0.04 0.08", "O#7": "-0.06 -0.05 0.09", "O#8": "0.05 0.07 0.09", "O#9": "0.06 -0.06 0.09"}, "changes_of_bonds_with_those_moves": {"H#1–Sn#2": 0.5, "H#1–Sn#3": -0.49, "H#1–Sn#4": -0.53, "H#1–Sn#5": 0.56}, "isotopes_in_r²SCAN": [{"change": "D in place of H at H#1", "no_value": "It then mixes with other modes, or no longer counts as local."}], "note": "In a cell of 72 sites with one k-point it changed its shape, or by over 6%, so its value is less sure, and the methods aren't compared on it."}], "light_atoms_in_r²SCAN": [{"atom": "H#1", "neighbours_Å": {"Sn#2": 2.235, "Sn#3": 2.259, "Sn#4": 2.317, "Sn#5": 2.332, "O#6": 2.606, "O#7": 2.612, "O#8": 2.623, "O#9": 2.649}, "principal_axes": [{"axis": "0.44 -0.90 -0.05", "force_constant_eV/Å²": 2.68, "own_wavenumber_cm⁻¹": 850, "quartiles_cm⁻¹": [870, 870, 870]}, {"axis": "0.90 0.44 -0.03", "force_constant_eV/Å²": 2.55, "own_wavenumber_cm⁻¹": 830, "quartiles_cm⁻¹": [860, 860, 860]}, {"axis": "-0.05 0.03 -1.00", "force_constant_eV/Å²": 0.64, "own_wavenumber_cm⁻¹": 416, "quartiles_cm⁻¹": [340, 410, 460]}], "harmonic_zero_point_energy_saved_by_D_meV": 37}], "bonds_by_method_with_72_sites_and_one_k_point_Å": {"mean from H#1 to Sn#2, Sn#3 and Sn#4": {"r²SCAN": 2.322, "HSE06": 2.322, "PBEsol": 2.318, "RPBE": 2.359}}, "host_crystal": {"primitive_cell_Å": ["3.8079 0.0000 0.0000", "0.0000 3.8079 0.0000", "0.0000 0.0000 4.9387"], "supercell_matrices": {"120 sites": [[-1, -2, 2], [2, 1, 2], [-2, 3, 0]], "72 sites": [[-1, 1, -2], [3, 0, 0], [-1, -3, 0]]}}, "run_times": ["r²SCAN relaxation, force constants and local modes, in VASP, in the small cell (72 atoms): 4,783 s on 16 vCPUs (AMD EPYC).", "r²SCAN relaxation, force constants and local modes, in VASP, in the main cell (120 atoms): 2,979 s on 32 vCPUs (Intel Xeon).", "r²SCAN relaxation and displacements, in VASP, in the small cell (72 atoms): 2,140 s on 16 vCPUs (AMD EPYC).", "HSE06 relaxation and displacements, in VASP, in the small cell (72 atoms): 3,309 s on 32 vCPUs (Intel Xeon).", "PBEsol relaxation and displacements, in VASP, in the small cell (72 atoms): 415 s on 16 vCPUs (AMD EPYC).", "RPBE relaxation and displacements, in VASP, in the small cell (72 atoms): 1,423 s on 16 vCPUs (AMD EPYC).", "r²SCAN single point at another spin, in VASP, in the small cell (72 atoms): 260 s on 16 vCPUs (AMD EPYC)."]}